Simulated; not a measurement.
{"formula": "LiAcP4O12", "space_group": "C2/c", "property": "Bader charges", "method": {"name": "r²SCAN, with Bader's analysis of the density", "program": "our DFT code", "known_error": "In our tests on over 100 crystals, our DFT code's and VASP's mean charges of an element differed by 0.01 e in the median, and by about 0.3 e at most, in perchlorates, where our DFT code's match a calculation with all the electrons."}, "notes": ["Sites are numbered by element in the order of the structure's list, and are given only where an element's atoms differ by 0.05 e or more.", "A Bader charge is not an oxidation state: in a salt it's usually smaller, and in an alloy it also counts how the atoms share the space.", "Our own script averages the atoms' charges, and gives any maximum of the density on a bond between two like atoms of a non-metal or metalloid to those atoms.", "The values leave out spin–orbit coupling.", "The remaining notes are on the crystal's structure and ground state.", "The gap in r²SCAN is typically 20 to 30% too narrow, by our tests."], "structure": {"cell": {"a": 16.844, "b": 7.175, "c": 10.112, "beta": 126.99}, "sites": [["Li", "4e", 0, 0.193, 0.25], ["Ac", "4e", 0, 0.6918, 0.25], ["P", "8f", 0.1398, 0.0656, 0.6101], ["P", "8f", 0.1521, 0.3271, 0.2072], ["O", "8f", 0.0672, 0.0103, 0.4319], ["O", "8f", 0.0784, 0.3798, 0.2375], ["O", "8f", 0.1154, 0.2256, 0.673], ["O", "8f", 0.1337, 0.3816, 0.0492], ["O", "8f", 0.1651, 0.1056, 0.2304], ["O", "8f", 0.2425, 0.1008, 0.637]], "relaxed_in": "r²SCAN", "starting_structure": "a guess, made by putting other elements into another crystal's structure, and relaxing or resizing it with learned potentials"}, "values": {"mean_charges_e": {"Li": 0.91, "Ac": 2.49, "P": 3.88, "O": -1.58}, "charges_of_unlike_sites_e": {"O1": -1.58, "O2": -1.57, "O3": -1.55, "O4": -1.55, "O5": -1.61, "O6": -1.6}, "mean_basin_volumes_Å3": {"Li": 3.1, "Ac": 21.5, "P": 2.8, "O": 16.9}}, "ground_state": {"method": "r²SCAN", "program": "our DFT code", "energy_above_hull_meV_per_atom": 0, "magnetic_order": "none"}, "notes_on_the_results": {"notes": ["The basins leave out 2% of the cell, where the density is under 0.001 electrons per bohr³."]}, "run_times": {"this_property": ["Our DFT code, r²SCAN single point with Bader charges (36 atoms, 96 k-points): 31 s on 16 vCPUs (Intel Xeon)."]}}